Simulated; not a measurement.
{"property": "binding of a point defect to a dislocation", "host": "Mo", "host_structure": "bcc", "dislocation": "1/2⟨111⟩ screw dislocation", "burgers_vector": "1/2⟨111⟩, 2.71 Å long", "line": "⟨111⟩", "defect": "Nb in place of Mo", "series": ["Substitutes for Mo, and its vacancy, at the 1/2⟨111⟩ screw dislocation in Mo, by defect", "Nb in place of Mo at the dislocations of Mo, by dislocation", "Substitutional Nb at the 1/2⟨111⟩ screw dislocation in bcc elements, by host"], "definition": "The defect's energy in the perfect crystal less that at its best place found at the core, each over the same cell without it, so that a positive value means attraction. The defect is defined by the atoms added and removed, and may take any shape.", "cell": "A periodic cell of 693 atoms, 8.1 Å long along the line, has two straight dislocations of opposite sign. Each lies 24 Å from the nearest other, and the cell was strained to cancel its mean normal stresses across the line, which leaves shear stresses of up to 0.2 GPa. One dislocation takes the defect.", "method": "Plane-wave PAW DFT in our DFT code, at 0 K, with no vibrations or spin–orbit coupling. Every run has a cutoff of 330 eV (the middle of its fade, and below the program's default for many elements) and Gaussian smearing of 0.25 eV. PBEsol relaxed the structures, at its own lattice. The values in r²SCAN and RPBE are single points on those, scaled to each one's own volume. Each supercell's energy follows our DFT code's search for lower electronic states, magnetic ones included. The reference is a perfect supercell of 216 atoms with the same length along the line. Forces are under 0.02 eV/Å, with the atoms over 11 Å across the line from the defect held, on a 1×1×2 k-mesh that is shifted by a quarter step. Half-shifted meshes of 2×2×6 and 3×3×8 in the two cells, run from the same moments with no new search, change PBEsol's binding by +0.05 eV, which is added to each method's value. They also decide between places within 0.08 eV.", "search": "At the core the learned potential PET-MAD made 23 relaxations, from unlike sites and from random leaps. DFT relaxed 4 structures: the lowest of those and some sites picked for their strain or bonding. The perfect crystal was searched likewise, with 1 in DFT.", "known_errors": "This kind of calculation narrowly missed its check against measurements. r²SCAN gave 9 of 13 bindings within a factor of 1.5 (median error 18%), while H in Al, N in Fe, O in Ta and Ag in Al were 36 to 70% too weak. Differences between like cases had 13 of 16 signs right, but a median error of 53%, where 50% was allowed. That covers only the hosts Al, Fe, Ni, Cu, Ag, Ta and W. In a test with embedded-atom potentials, this cell bound a vacancy 0% more strongly in W and 6% more strongly in Fe than a cell over twice as wide. In 5 DFT repeats, a line at least half as long again changed the binding by 0.015 eV (3%) on average. In 11 random cases, a search twice as wide and from another seed changed none by over 0.03 eV (3%). On nine bindings in Al, Cu, Mo and W, eight of them in smaller cells, r²SCAN in VASP differed by 0.012 eV (2%) on average, and by at most 0.035 eV (9%). On 27 in Al, Nb and Ta it differed by 0.029 eV (4%) on average, and most for Fe, whose moments differed too: by 0.12 eV (14%) in Ta, and by 0.23 eV in Nb, where our DFT code found no binding. In 58 tests of r²SCAN, PBEsol and RPBE on small cells, these settings gave forces within 0.5% of those at 600 eV with the default cores.", "doubts": ["Some of these results are doubtful; see the notes after them."], "binding_energy_eV": {"PBEsol": 0.0, "r²SCAN": 0.03, "RPBE": 0.01}, "agreement": "At least one is within 0.03 eV of zero, so the sign is unsure. They span 0.03 eV, or 225% of their mean size.", "by_place": {"about": "PBEsol's binding at each unlike place that it relaxed, on the relaxations' mesh, plus the finer meshes' change of the best place's binding. So the other rows can be 0.1 eV off.", "columns": ["x from the core's middle (Å)", "y", "the clean site's volume (% over the crystal's)", "nearest atoms", "binding (eV)"], "rows": [[0.0, -2.9, 1.6, "12 Mo at 2.66–3.20 Å", 0.0], [-12.9, -11.8, 0.1, "14 Mo at 2.72–3.15 Å", 0.04, "between the dislocations"], [0.0, 10.4, -0.2, "14 Mo at 2.68–3.21 Å", 0.01], [0.0, 1.6, 3.3, "12 Mo at 2.66–3.18 Å", -0.05]]}, "structures_in_PBEsol": {"about": "Of the main states. Atoms are given in Å from the guest, with z along the line, and at the core y normal to {110}. The crystal's nearest neighbours are 2.71 Å apart. A Löwdin charge depends on its basis, and suits only a comparison of the two places.", "clean_core": {"atoms_unlike_the_crystal's_by_common_neighbour_analysis_in_2.71_ang_of_line": {"other": 3}}, "at_the_core": {"ang_from_the_core's_middle": 2.9, "clean_site's_Voronoi_volume_percent_over_the_crystal's": 1.6, "nearest_atoms": "12 Mo at 2.66–3.20 Å", "ang_off_its_site": 0.02, "host_atoms_that_moved_over_0.3_bonds": 0, "Lowdin_charge_e": 0.05, "moment_added_to_the_cell_muB": 0.0, "atoms": ["Nb 0.00 0.00 0.00", "Mo 1.34 2.25 -0.46", "Mo -1.34 2.25 0.45", "Mo -1.31 -2.21 0.80", "Mo 1.31 -2.21 -0.80", "Mo 0.01 -0.03 2.74", "Mo 0.00 -0.03 -2.74", "Mo 2.62 0.00 1.22", "Mo -2.62 0.00 -1.22", "Mo -2.62 0.00 1.49", "Mo 2.62 0.00 -1.50", "Mo -1.31 -2.20 -1.92", "Mo 1.31 -2.20 1.92", "Mo 1.31 2.21 2.25", "Mo -1.31 2.21 -2.25"]}, "in_the_perfect_crystal": {"nearest_atoms": "14 Mo at 2.73–3.14 Å", "ang_off_its_site": 0.0, "host_atoms_that_moved_over_0.3_bonds": 0, "Lowdin_charge_e": 0.05, "moment_added_to_the_cell_muB": 0.0, "atoms": ["Nb 0.00 0.00 0.00", "Mo 1.29 -2.23 -0.91", "Mo -2.57 0.00 -0.91", "Mo -1.29 2.23 0.91", "Mo 2.57 0.00 0.91", "Mo -1.29 -2.23 0.91", "Mo 1.29 2.23 -0.91", "Mo 0.00 0.00 -2.73", "Mo 0.00 0.00 2.73", "Mo -2.56 0.00 1.81", "Mo 2.56 0.00 -1.81", "Mo -1.28 -2.22 -1.81", "Mo 1.28 -2.22 1.81", "Mo -1.28 2.22 -1.81", "Mo 1.28 2.22 1.81"]}}, "notes_on_the_results": {"doubts": ["The defect is hardly bound or is repelled, so the value is only that of the best place tried, 3 Å from the core's middle, and would tend to zero farther out."]}, "run_times": ["PBEsol relaxation of the host alone in the dipole's cell, with a search for lower electronic states, in our DFT code (693 atoms): 229 s on one H100.", "a search of a defect's sites and shapes, with the learned potential PET-MAD, 2 runs (216 to 693 atoms): 61 to 63 s each on 16 vCPUs (AMD EPYC).", "PBEsol relaxation of the defect in the dipole's cell, with a search for lower electronic states, in our DFT code, 2 runs (693 atoms): 215 to 232 s each on one H200.", "PBEsol relaxation of the defect in the dipole's cell, with a search for lower electronic states, in our DFT code, 2 runs (693 atoms): 218 to 220 s each on one H100.", "PBEsol single point of the host alone in the dipole's cell, on a finer mesh, in our DFT code (693 atoms): 78 s on one H200.", "PBEsol single point of the defect in the dipole's cell, on a finer mesh, in our DFT code, 2 runs (693 atoms): 80 to 81 s each on one H200.", "PBEsol single point of the defect in the dipole's cell, on a finer mesh, in our DFT code (693 atoms): 93 s on one H100.", "r²SCAN single point of the defect in the dipole's cell, with a search for lower electronic states, in our DFT code (693 atoms): 337 s on one H100.", "r²SCAN single point of the host alone in the dipole's cell, with a search for lower electronic states, in our DFT code (693 atoms): 332 s on one H200.", "RPBE single point of the defect in the dipole's cell, with a search for lower electronic states, in our DFT code (693 atoms): 191 s on one H200.", "RPBE single point of the host alone in the dipole's cell, with a search for lower electronic states, in our DFT code (693 atoms): 180 s on one H200.", "PBEsol relaxation of the host alone in the perfect supercell, with a search for lower electronic states, in our DFT code (216 atoms): 694 s on 16 vCPUs (AMD EPYC).", "PBEsol relaxation of the defect in the perfect supercell, with a search for lower electronic states, in our DFT code (216 atoms): 928 s on 16 vCPUs (AMD EPYC).", "PBEsol single point of the host alone in the perfect supercell, on a finer mesh, in our DFT code (216 atoms): 24 s on one H100.", "PBEsol single point of the defect in the perfect supercell, on a finer mesh, in our DFT code (216 atoms): 22 s on one H200.", "r²SCAN single point of the defect in the perfect supercell, with a search for lower electronic states, in our DFT code (216 atoms): 1,368 s on 16 vCPUs (AMD EPYC).", "r²SCAN single point of the host alone in the perfect supercell, with a search for lower electronic states, in our DFT code (216 atoms): 1,395 s on 16 vCPUs (AMD EPYC).", "RPBE single point of the defect in the perfect supercell, with a search for lower electronic states, in our DFT code (216 atoms): 828 s on 16 vCPUs (AMD EPYC).", "RPBE single point of the host alone in the perfect supercell, with a search for lower electronic states, in our DFT code (216 atoms): 748 s on 16 vCPUs (AMD EPYC)."]}